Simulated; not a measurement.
{"series": "Adsorption of N2O on fluorinated crystalline oxides", "what_changes": "the oxide", "about": "These values are gathered from the members' own records, and the series may have further members that aren't given here. A pair of members is compared in the methods that have both. The methods disagree on it if two put it in opposite orders, each by more than any stated margin, and it's otherwise too close to tell if one is within that margin. Signs are counted likewise. A percentage is null where the mean size is within the margin. Agreement between methods doesn't show that they're right.", "quantities": [{"quantity": "adsorption energy, in eV", "methods_and_checks": ["Plane-wave PAW DFT, with one adsorbate in a periodic slab's cell. A learned potential proposed the poses, r²SCAN+rVV10 relaxed the best, and the other functionals took its lowest structure, which they relaxed again on metals and left as it was elsewhere, so another form may be lower in them. Each value is for the lowest structure found in which the adsorbate stays whole, counted from the clean slab and the free adsorbate, and is negative for binding. A member that reacted in every start, or in effect in its lowest structure, is missing. Reactions weren't searched for and no barrier was calculated, so a member with no remark on a lower product may be only metastable too. Members can also differ in their cell, as each one's coverage shows, and unlike surfaces in their slab's thickness and in how fully they're ended."], "members": [{"member": "fluorinated α-Al₂O₃(0001), with 15.3 bridging F per nm²", "note": "0.7 per nm²; no bond to the surface; its class is unchecked against measurements", "r²SCAN+rVV10": -0.18, "rev-vdW-DF2": -0.14, "RPBE-D3": -0.16, "HSE06-D3": -0.18, "ωB97M-V": -0.18}, {"member": "α-cristobalite SiO₂(101) with 4.9 F per nm²", "note": "0.6 per nm²; no bond to the surface; its class is unchecked against measurements", "r²SCAN+rVV10": -0.24, "rev-vdW-DF2": -0.17, "RPBE-D3": -0.18, "HSE06-D3": -0.2, "ωB97M-V": -0.24}, {"member": "fluorinated anatase TiO₂(101), with 5.2 terminal F and 5.2 bridging F per nm²", "note": "0.9 per nm²; no bond to the surface; its class is unchecked against measurements", "r²SCAN+rVV10": -0.24, "rev-vdW-DF2": -0.16, "RPBE-D3": -0.18, "HSE06-D3": -0.22, "ωB97M-V": -0.23}, {"member": "fluorinated wurtzite ZnO(10-10), with 11.9 F per nm²", "note": "0.7 per nm²; no bond to the surface; counted from a metastable form of the clean slab; its class is unchecked against measurements", "r²SCAN+rVV10": -0.37, "rev-vdW-DF2": -0.21, "RPBE-D3": -0.19, "HSE06-D3": -0.27, "ωB97M-V": -0.38}, {"member": "fluorinated β-Ga₂O₃(010), with 2.9 terminal F and 8.7 bridging F per nm²", "note": "0.7 per nm²; O bonded to the surface's Ga at 2.14 Å; counted from a metastable form of the clean slab; its class is unchecked against measurements", "r²SCAN+rVV10": -0.67, "rev-vdW-DF2": -0.45, "RPBE-D3": -0.27, "HSE06-D3": -0.55, "ωB97M-V": -0.71}, {"member": "fluorinated bixbyite Y₂O₃(111), with 3.1 bridging F per nm²", "note": "0.5 per nm²; O bonded to the surface's Y at 2.63 Å; its class is unchecked against measurements", "r²SCAN+rVV10": -0.46, "rev-vdW-DF2": -0.37, "RPBE-D3": -0.32, "HSE06-D3": -0.48, "ωB97M-V": -0.51}, {"member": "fluorinated monoclinic ZrO₂(-111), with 18.0 F per nm²", "note": "0.8 per nm²; O bonded to the surface's Zr at 2.71 Å; counted from a metastable form of the clean slab; its class is unchecked against measurements", "r²SCAN+rVV10": -0.38, "rev-vdW-DF2": -0.23, "RPBE-D3": -0.07, "HSE06-D3": -0.33, "ωB97M-V": -0.44}, {"member": "fluorinated bixbyite In₂O₃(111), with 3.4 bridging F per nm²", "note": "0.6 per nm²; O partly bonded to the surface's In at 2.54 Å; its class is unchecked against measurements", "r²SCAN+rVV10": -0.46, "rev-vdW-DF2": -0.32, "RPBE-D3": -0.25, "HSE06-D3": -0.42, "ωB97M-V": -0.5}, {"member": "fluorinated rutile SnO₂(110), with 4.7 terminal F and 4.7 bridging F per nm²", "note": "0.8 per nm²; no bond to the surface; its class is unchecked against measurements", "r²SCAN+rVV10": -0.3, "rev-vdW-DF2": -0.21, "RPBE-D3": -0.19, "HSE06-D3": -0.26, "ωB97M-V": -0.28}, {"member": "fluorinated monoclinic HfO₂(-111), with 18.3 F per nm²", "note": "0.8 per nm²; O bonded to the surface's Hf at 2.70 Å; counted from a metastable form of the clean slab; its class is unchecked against measurements", "r²SCAN+rVV10": -0.38, "rev-vdW-DF2": -0.21, "RPBE-D3": -0.05, "HSE06-D3": -0.31, "ωB97M-V": -0.44}], "agreement": {"margin": 0.05, "all methods": {"on_each_member's_sign": {"agree": 9, "disagree": 0, "too_close_to_tell": 1}, "on_each_pair's_order": {"agree": 21, "disagree": 10, "too_close_to_tell": 14}}, "rev-vdW-DF2 against r²SCAN+rVV10": {"on_each_member's_sign": {"agree": 10, "disagree": 0}, "on_each_pair's_order": {"agree": 29, "disagree": 0, "too_close_to_tell": 16}, "mean_difference": 0.121, "mean_absolute_difference_as_percent_of_the_mean_size": 32.9, "mean_absolute_difference_in_changes_between_members_as_percent_of_their_mean_size": 40.4}, "RPBE-D3 against r²SCAN+rVV10": {"on_each_member's_sign": {"agree": 9, "disagree": 0, "too_close_to_tell": 1}, "on_each_pair's_order": {"agree": 21, "disagree": 8, "too_close_to_tell": 16}, "mean_difference": 0.182, "mean_absolute_difference_as_percent_of_the_mean_size": 49.5, "mean_absolute_difference_in_changes_between_members_as_percent_of_their_mean_size": 94.5}, "HSE06-D3 against r²SCAN+rVV10": {"on_each_member's_sign": {"agree": 10, "disagree": 0}, "on_each_pair's_order": {"agree": 34, "disagree": 0, "too_close_to_tell": 11}, "mean_difference": 0.046, "mean_absolute_difference_as_percent_of_the_mean_size": 13.6, "mean_absolute_difference_in_changes_between_members_as_percent_of_their_mean_size": 30.7}, "ωB97M-V against r²SCAN+rVV10": {"on_each_member's_sign": {"agree": 10, "disagree": 0}, "on_each_pair's_order": {"agree": 37, "disagree": 0, "too_close_to_tell": 8}, "mean_difference": -0.023, "mean_absolute_difference_as_percent_of_the_mean_size": 7.9, "mean_absolute_difference_in_changes_between_members_as_percent_of_their_mean_size": 22.1}}}]}